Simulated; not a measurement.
{"material": "P6₃/mmc Ti₃AlC₂(0001) on Pm-3m RbMnF₃(111)", "family": "metals on semiconductors and insulators", "design": {"substrate": "RbMnF3", "film": "Ti3AlC2", "fit": 1}, "method": "One abrupt interface between two stoichiometric slabs in vacuum, at 0 K, with the film strained to the substrate. Indices are on the axes of each space group's standard setting. Each crystal was relaxed beforehand in r²SCAN+rVV10 in VASP. The learned potential PET-MAD ranked its faces and endings, and with D3 chose the arrangement, and but for magnetic metals and some other magnets set the film's thinning and inner displacements and each slab's far face, which DFT holds as they are. r²SCAN+rVV10 in our DFT code (PAW, 480 eV, dipole correction) relaxed up to 6 Å on each side of the interface, and the same atoms of each slab alone, for up to three pairs of endings. The values are those of the pair with the highest work of separation less the cost of its two cuts, which is the potential's less what the bare slabs gain in DFT. Band edges are those of the unstrained bulk crystals in HSE06, plus any spin–orbit shift from r²SCAN in VASP, lined up by the atoms' potentials in each slab's middle, and followed to the interface along any field there.", "check_against_measurements": {"summary": "The barriers were compared with published measurements on 249 pairs, whatever face was measured and with a pair's two barriers related by its measured gap, and were 0.45 eV off for electrons and 0.53 for holes (root mean square), with the largest misses on wide gaps. Their differences between two substrates under one metal beat predicting none, though for electrons only narrowly without the gaps of over 5 eV, but those between two metals on one substrate didn't: they were 0.44 eV off against 0.38, though 70% of those measured at 0.2 eV or more had the right sign. The works were compared with those of 62 pairs, mostly from liquid drops on ceramics or glass and then raised by 28% (the median by which the solid metals' calculated surface energies exceed their liquids' measured surface tensions), and were 0.76 J/m² too high on average, most of all on nitrides, SiC and diamond, and their differences were worse than predicting none (1.04 against 0.54 J/m²). The dipole is unchecked. Where two metals' barriers were calculated to differ by 0.65 eV or more, the measured difference was typically a third of that, so a ranking of metals is the calculation's, and may not hold in real contacts. The 25 electron barriers that were calculated at 0.6 eV or less, with 1.5 eV or more for holes, were 0.5 eV too low on average. About a fifth of the library was added after this comparison: most of its magnets, ordered alloys and semimetals, every crystal of over 24 atoms, and those with Pr, Nd or a noble gas. Eleven electron barriers with those metals, seven of them Cr's, were then 0.77 eV off, or 0.43 without Cr on BN, which was 2.2 eV too low. Three more were stopped unfinished.", "properties": {"electron barrier": {"bar": "missed, with an error in a change of substrate of 0.63 eV, against a bar of 0.40 and 1.31 for predicting no change", "least_change_taken_as_resolved": "0.65 eV"}, "hole barrier": {"bar": "missed, with an error in a change of substrate of 0.80 eV, against a bar of 0.40 and 1.71 for predicting no change", "least_change_taken_as_resolved": "0.8 eV"}}, "failed": {"a barrier's change between two metals on one substrate": "an error of 0.44 eV, against a bar of 0.40 and 0.38 for predicting no change", "work of separation": "an error in a change of 1.04 J/m², against a bar of 0.45 and 0.54 for predicting no change"}}, "known_limit": "Against measurements of liquid metals on crystals with a gap, this method's works of separation did worse than predicting no change. They are those of ideal, clean faces, and can be many times the measured ones, above all on diamond, SiC and nitrides. Our DFT code often warns that a k-mesh, which is shifted off Γ, lacks the crystal's symmetry. For 107 bulk crystals with that warning, the HSE06 gaps were within 0.1 eV of VASP's. Its effect on the slabs is untested.", "warnings": ["HSE06 can miss a magnet's gap by over 1 eV. It makes those of iron(III)'s and chromium(III)'s oxides too wide, and those of manganese(II)'s compounds too narrow.", "Nothing tests how far the two crystals would react in time, or whether this interface could be grown. Other faces, endings or oxygen contents can give very different values."], "caution": "Some of these results are doubtful; see the notes after them.", "substrate": {"formula": "RbMnF3", "space_group": "Pm-3m", "lattice_lengths_A": [4.2, 4.2, 4.2], "face": "(111)", "cells_in_the_ending": 2, "outer_planes_before_relaxing": "F₂, Mn₂ at 1.2 Å, Rb₂F₆ at 2.4 Å", "on_the_relaxed_bare_face": "each element's outermost atom lies at a depth of 0.0 Å for F, 1.1 Å for Mn and 2.1 Å for Rb", "space_group_note": "The group is that without the spins. The cell was relaxed in a magnetic order of lower symmetry.", "hse06_gap_eV": 5.49, "r2scan_rvv10_gap_without_spin_orbit_coupling_eV": 3.63, "spin_orbit_coupling_included": false, "bare_ionisation_energy_eV": 7.48, "bare_electron_affinity_eV": 2.0}, "film": {"formula": "Ti3AlC2", "space_group": "P6_3/mmc", "lattice_lengths_A": [3.067, 3.067, 18.604], "face": "(0001)", "cells_in_the_ending": 1, "outer_planes_before_relaxing": "Ti, C at 1.1 Å, Ti at 2.4 Å", "on_the_relaxed_bare_face": "each element's outermost atom lies at a depth of 0.0 Å for Ti, 1.1 Å for C and 7.1 Å for Al", "note": "The lattice lengths are the unstrained crystal's, and the bare levels the strained film's.", "bare_work_function_eV": 4.86}, "fit": "8 cells of Ti₃AlC₂(0001) on 2 of RbMnF₃(111), with [11-20] along [1-10], in 61.1 Å² and 176 atoms; the film is strained by −3.2% and −3.2% in the plane and +1.8% along its normal", "values": {"electron_barrier_eV": 2.4, "hole_barrier_eV": 3.09, "work_of_separation_J_per_m2": 2.21, "shortest_distance_across_A": 2.14, "interface_dipole_eV": 0.46}, "standard_errors": {}, "definitions": {"electron_barrier_eV": "The substrate's conduction edge less the Fermi level.", "hole_barrier_eV": "The Fermi level less the substrate's valence edge.", "work_of_separation_J_per_m2": "The energy to part the interface into two relaxed slabs, with the film still strained.", "shortest_distance_across_A": "The shortest distance between an atom of the substrate and one of the film.", "interface_dipole_eV": "How far joining raises the film's levels against the substrate's, from where a common vacuum level puts them."}, "search": ["the learned potential PET-MAD, with D3's dispersion, relaxed 64 placings of 4 pairs of endings, and has a work of separation of 2.75 J/m² for this one", "RbMnF₃(111) is made neutral by a partly filled outer plane, and ends, before relaxing and in 2 cells of its face, in F₂, Mn₂ at 1.2 Å, Rb₂F₆ at 2.4 Å", "Ti₃AlC₂ ends, before relaxing and in one cell of its face, in Ti, C at 1.1 Å, Ti at 2.4 Å", "the potential has no spin, and was given Zn in place of Mn"], "other_endings": ["in the same DFT with RbMnF₃ ending in Rb₂F₄, Mn₂ at 1.2 Å, Rb₂F₆ at 2.4 Å, which ranks 1.08 J/m² behind: electron barrier 0.82 eV, hole barrier 4.67 eV, dipole +3.64 eV and work of separation 1.17 J/m², with a bare ionisation energy of 5.89 eV for RbMnF₃ and Ti–F nearest across (its joined cell's furthest atom, of F, moved 1.58 Å; less sure, for a rearranged joined cell and the start of a reaction or of mixing)"], "bonding": "shortest distance across 2.14 Å (Ti–F, the film's atom first); contacts within 1.17 times their covalent radii and 0.7 Å of both atoms' shortest: Ti–F 9.8 per nm² at 2.14–2.17 Å, Ti–Mn 3.3 per nm² at 2.95 Å", "magnetism": ["bulk RbMnF₃ is antiferromagnetic, with 4.6 µB on Mn, which came lowest from 4 collinear starts in VASP's r²SCAN before it was relaxed, by 14 meV for each magnetic atom; longer and non-collinear orders weren't tried, and the real crystal's may differ", "in our DFT code's spheres, which differ from VASP's, its magnetic atoms nearest the interface have 3.8 µB on Mn, against 3.8 µB on Mn at the bare face; inside the slab they have 4.1 to 4.2 µB on Mn", "RbMnF₃'s cells are counted as magnetic ones, and its slab's moments needn't cancel", "RbMnF₃'s edges leave out spin–orbit coupling", "with spins started as in the bulk, the joined cell has 5.0 µB, and its parts 0.0"], "moments_of_the_structures_atoms_bohr_magnetons": [0.07, 0.07, 0.0, 0.07, 0.07, 0.0, 3.88, 3.88, 0.0, -0.0, -0.0, 0.01, 0.0, -0.0, -0.0, 0.01, -4.08, -4.08, 0.0, 0.0, -0.0, 0.0, 0.0, 0.0, -0.0, 0.0, 4.12, 4.12, -0.0, -0.0, -0.0, -0.0, -0.0, -0.0, -0.0, -0.0, -4.2, -4.2, 0.0, 0.0, 0.0, 0.0, 0.0, 0.0, 0.0, 0.0, 4.2, 4.2, -0.0, -0.0, -0.0, -0.0, -0.0, -0.0, -0.0, -0.0, -4.17, -4.17, -0.0, -0.0, -0.0, 0.0, -0.0, -0.0, -0.0, 0.0, 4.16, 4.16, 0.01, -0.01, -0.0, -0.01, 0.01, -0.01, -0.0, -0.01, -3.84, -3.84, 0.02, 0.02, 0.0, -0.0, 0.0, -0.0, 0.0, 0.0, 0.0, -0.03, 0.0, 0.01, -0.03, 0.39, 0.0, 0.0, 0.0, -0.0, -0.0, 0.0, 0.0, -0.03, 0.0, 0.01, -0.03, 0.26, 0.0, -0.0, 0.0, -0.0, -0.0, 0.0, 0.0, -0.03, 0.0, 0.02, -0.04, 0.19, 0.0, -0.0, 0.0, -0.0, -0.0, 0.0, 0.0, -0.04, 0.0, 0.01, -0.01, 0.19, 0.0, -0.0, 0.0, -0.0, -0.0, 0.0, 0.0, -0.03, 0.0, 0.02, -0.04, 0.19, 0.0, -0.0, 0.0, -0.0, -0.0, 0.0, 0.0, -0.04, 0.0, 0.01, -0.01, 0.19, 0.0, -0.0, 0.0, -0.0, 0.0, 0.0, 0.0, -0.03, 0.0, 0.01, -0.03, 0.39, 0.0, 0.0, 0.0, -0.0, -0.0, 0.0, 0.0, -0.03, 0.0, 0.01, -0.03, 0.26], "structure": {"cell_A": [[-2.97, 5.144, 0.0], [-8.91, -5.144, 0.0], [0.0, 0.0, 50.4]], "symbols": "F F Rb F F Rb Mn Mn Rb F F F Rb F F F Mn Mn F F F Rb F F F Rb Mn Mn Rb F F F Rb F F F Mn Mn F F F Rb F F F Rb Mn Mn Rb F F F Rb F F F Mn Mn F F F Rb F F F Rb Mn Mn Rb F F F Rb F F F Mn Mn F F Al Ti C Ti C Ti Al Ti C Ti C Ti Al Ti C Ti C Ti Al Ti C Ti C Ti Al Ti C Ti C Ti Al Ti C Ti C Ti Al Ti C Ti C Ti Al Ti C Ti C Ti Al Ti C Ti C Ti Al Ti C Ti C Ti Al Ti C Ti C Ti Al Ti C Ti C Ti Al Ti C Ti C Ti Al Ti C Ti C Ti Al Ti C Ti C Ti Al Ti C Ti C Ti", "substrate_atoms": 80, "positions_from_the_learned_potential_A": [[-7.21, -2.53, 7.16], [-8.77, 0.17, 7.16], [-2.99, 5.13, 7.0], [-4.23, 2.62, 7.16], [-2.83, 0.17, 7.16], [-5.96, -0.01, 7.0], [-6.05, -3.49, 8.33], [-3.08, 1.65, 8.33], [-5.88, 3.46, 9.28], [-7.36, 0.95, 9.37], [-5.83, -1.7, 9.37], [-10.44, 0.83, 9.48], [-8.85, -1.68, 9.28], [-1.42, 0.95, 9.37], [-2.86, 3.44, 9.37], [-4.5, 0.83, 9.47], [-2.98, 5.14, 10.58], [-5.95, -0.0, 10.58], [-4.45, -0.86, 11.73], [-5.94, 1.72, 11.73], [-1.48, -0.86, 11.67], [-8.89, 1.72, 11.76], [-10.38, -0.86, 11.73], [-8.91, -3.42, 11.73], [-7.42, -0.86, 11.67], [-2.95, 1.72, 11.76], [-5.94, 3.43, 12.84], [-8.91, -1.71, 12.84], [-2.97, 5.14, 14.05], [-4.45, 2.57, 14.05], [-2.97, -0.0, 14.05], [-7.42, 2.57, 14.05], [-5.94, 0.0, 14.05], [-7.42, -2.57, 14.05], [-8.91, 0.0, 14.05], [-1.48, 2.57, 14.05], [-5.94, -3.43, 15.27], [-2.97, 1.71, 15.27], [-1.48, 0.86, 16.48], [-2.97, 3.43, 16.48], [-10.39, 0.86, 16.48], [-5.94, 3.43, 16.48], [-7.42, 0.86, 16.48], [-5.94, -1.71, 16.48], [-4.45, 0.86, 16.48], [-8.91, -1.71, 16.48], [-2.97, 5.14, 17.69], [-5.94, 0.0, 17.69], [-5.94, -3.43, 18.9], [-10.39, -0.86, 18.9], [-8.91, -3.43, 18.9], [-4.45, 4.29, 18.9], [-2.97, 1.71, 18.9], [-4.45, -0.86, 18.9], [-5.94, 1.71, 18.9], [-7.42, -0.86, 18.9], [-5.94, 3.43, 20.0], [-8.91, -1.72, 20.0], [-7.41, -2.57, 21.23], [-8.91, -0.01, 21.24], [-4.46, -2.57, 21.23], [-2.97, 5.13, 21.17], [-4.44, 2.58, 21.24], [-2.97, -0.01, 21.24], [-1.49, 2.58, 21.23], [-5.94, -0.01, 21.17], [-8.91, 1.7, 22.39], [-2.96, 1.71, 22.39], [-5.94, 3.39, 23.38], [-7.39, 0.87, 23.52], [-5.93, -1.74, 23.62], [-7.45, -4.26, 23.53], [-8.9, -1.74, 23.38], [-1.45, 0.88, 23.52], [-2.96, 3.41, 23.62], [-4.48, 0.88, 23.53], [-8.91, -5.12, 24.64], [-5.94, 0.02, 24.64], [-2.96, -0.02, 25.59], [-8.9, -0.03, 25.59], [-4.45, 2.58, 43.4], [-2.97, 3.44, 41.14], [-1.49, -0.85, 40.01], [-4.46, 2.58, 38.71], [-2.97, 3.44, 37.41], [-1.48, -0.85, 36.29], [-4.45, 2.58, 33.99], [-1.48, -0.85, 31.68], [-2.96, 3.44, 30.58], [-4.45, 2.58, 29.26], [-1.48, -0.85, 27.96], [-2.97, 3.44, 26.87], [-10.39, -2.56, 43.4], [-8.91, -1.71, 41.14], [-10.4, -0.85, 40.01], [-10.4, -2.56, 38.71], [-8.91, -1.71, 37.41], [-10.39, -0.85, 36.29], [-10.39, -2.56, 33.99], [-10.39, -0.85, 31.68], [-8.91, -1.71, 30.58], [-10.39, -2.57, 29.26], [-10.39, -0.84, 27.96], [-8.91, -1.69, 26.88], [-2.97, 0.01, 43.4], [-1.49, 0.87, 41.14], [-2.97, 1.72, 40.01], [-2.97, 0.01, 38.71], [-1.48, 0.87, 37.41], [-2.97, 1.72, 36.29], [-2.97, 0.01, 33.99], [-2.96, 1.72, 31.68], [-1.48, 0.87, 30.58], [-2.97, 0.02, 29.29], [-2.97, 1.72, 27.96], [-1.49, 0.85, 26.83], [-8.91, -5.13, 43.4], [-7.43, -4.28, 41.14], [-8.91, -3.42, 40.01], [-8.91, -5.14, 38.71], [-7.42, -4.28, 37.41], [-8.91, -3.42, 36.29], [-8.91, -5.14, 33.99], [-8.9, -3.42, 31.68], [-7.42, -4.28, 30.58], [-8.91, -5.13, 29.26], [-8.91, -3.43, 27.96], [-10.38, 0.85, 26.83], [-8.91, 0.01, 43.4], [-7.43, 0.87, 41.14], [-5.94, -3.42, 40.01], [-8.91, 0.01, 38.71], [-7.42, 0.87, 37.41], [-5.94, -3.42, 36.29], [-8.91, 0.01, 33.99], [-5.93, -3.42, 31.68], [-7.42, 0.87, 30.58], [-8.91, 0.02, 29.29], [-5.94, -3.43, 27.96], [-7.43, 0.85, 26.83], [-5.94, 0.01, 43.4], [-4.46, 0.87, 41.14], [-5.94, 1.72, 40.01], [-5.94, 0.01, 38.71], [-4.45, 0.87, 37.41], [-5.94, 1.72, 36.29], [-5.94, 0.01, 33.99], [-5.93, 1.72, 31.68], [-4.45, 0.87, 30.58], [-5.94, 0.02, 29.26], [-5.94, 1.72, 27.96], [-4.44, 0.85, 26.83], [-7.42, -2.56, 43.4], [-5.94, -1.71, 41.14], [-7.43, -0.85, 40.01], [-7.43, -2.56, 38.71], [-5.94, -1.71, 37.41], [-7.42, -0.85, 36.29], [-7.42, -2.56, 33.99], [-7.42, -0.85, 31.68], [-5.94, -1.71, 30.58], [-7.42, -2.57, 29.26], [-7.42, -0.85, 27.96], [-5.94, -1.7, 26.87], [-4.45, -2.56, 43.4], [-2.97, -1.71, 41.14], [-4.46, -0.85, 40.01], [-4.46, -2.56, 38.71], [-2.97, -1.71, 37.41], [-4.45, -0.85, 36.29], [-4.45, -2.56, 33.99], [-4.45, -0.85, 31.68], [-2.97, -1.71, 30.58], [-4.45, -2.57, 29.26], [-4.45, -0.84, 27.96], [-2.97, -1.69, 26.88]], "relaxed_positions_A": [[-7.21, -2.53, 7.16], [-8.77, 0.17, 7.16], [-2.99, 5.13, 7.0], [-4.23, 2.62, 7.16], [-2.83, 0.17, 7.16], [-5.96, -0.01, 7.0], [-6.05, -3.49, 8.33], [-3.08, 1.65, 8.33], [-5.88, 3.46, 9.28], [-7.36, 0.95, 9.37], [-5.83, -1.7, 9.37], [-10.44, 0.83, 9.48], [-8.85, -1.68, 9.28], [-1.42, 0.95, 9.37], [-2.86, 3.44, 9.37], [-4.5, 0.83, 9.47], [-2.98, 5.14, 10.58], [-5.95, -0.0, 10.58], [-4.45, -0.86, 11.73], [-5.94, 1.72, 11.73], [-1.48, -0.86, 11.67], [-8.89, 1.72, 11.76], [-10.38, -0.86, 11.73], [-8.91, -3.42, 11.73], [-7.42, -0.86, 11.67], [-2.95, 1.72, 11.76], [-5.94, 3.43, 12.84], [-8.91, -1.71, 12.84], [-2.97, 5.14, 14.05], [-4.45, 2.57, 14.05], [-2.97, 0.0, 14.05], [-7.42, 2.57, 14.05], [-5.94, 0.0, 14.05], [-7.42, -2.57, 14.05], [-8.91, 0.0, 14.05], [-1.48, 2.57, 14.05], [-5.94, -3.43, 15.27], [-2.97, 1.71, 15.27], [-1.48, 0.86, 16.48], [-2.97, 3.43, 16.48], [-10.39, 0.86, 16.48], [-5.94, 3.43, 16.48], [-7.42, 0.86, 16.48], [-5.94, -1.71, 16.48], [-4.45, 0.86, 16.48], [-8.91, -1.71, 16.48], [-2.97, 5.14, 17.69], [-5.94, 0.0, 17.69], [-5.94, -3.43, 18.9], [-10.39, -0.86, 18.9], [-8.91, -3.43, 18.9], [-4.45, 4.29, 18.9], [-2.97, 1.71, 18.9], [-4.45, -0.86, 18.9], [-5.94, 1.71, 18.9], [-7.42, -0.86, 18.9], [-5.94, 3.43, 20.09], [-8.91, -1.71, 20.09], [-7.41, -2.56, 21.27], [-8.91, 0.03, 21.25], [-4.47, -2.56, 21.27], [-2.97, 5.14, 21.21], [-4.44, 2.59, 21.27], [-2.97, 0.03, 21.25], [-1.5, 2.58, 21.27], [-5.94, 0.0, 21.21], [-8.9, 1.72, 22.51], [-2.96, 1.72, 22.51], [-5.93, 3.44, 23.54], [-7.35, 0.82, 23.54], [-5.93, -1.65, 23.63], [-7.49, -4.33, 23.54], [-8.9, -1.7, 23.54], [-1.41, 0.82, 23.54], [-2.96, 3.49, 23.63], [-4.52, 0.82, 23.54], [-8.9, -5.1, 24.76], [-5.93, 0.04, 24.76], [-2.96, 0.02, 25.82], [-8.9, 0.02, 25.82], [-4.44, 2.57, 43.65], [-2.96, 3.42, 41.39], [-1.48, -0.87, 40.26], [-4.45, 2.57, 38.96], [-2.96, 3.42, 37.66], [-1.47, -0.86, 36.54], [-4.44, 2.57, 34.24], [-1.47, -0.86, 31.93], [-2.95, 3.42, 30.83], [-4.44, 2.56, 29.53], [-1.47, -0.87, 28.23], [-2.95, 3.44, 27.14], [-10.38, -2.58, 43.65], [-8.9, -1.72, 41.39], [-10.39, -0.87, 40.26], [-10.39, -2.58, 38.96], [-8.9, -1.72, 37.66], [-10.38, -0.86, 36.54], [-10.38, -2.58, 34.24], [-10.38, -0.86, 31.93], [-8.89, -1.72, 30.83], [-10.38, -2.58, 29.52], [-10.37, -0.86, 28.23], [-8.89, -1.72, 27.13], [-2.96, -0.01, 43.65], [-1.48, 0.85, 41.39], [-2.96, 1.71, 40.26], [-2.96, -0.01, 38.96], [-1.47, 0.85, 37.66], [-2.96, 1.71, 36.54], [-2.96, -0.01, 34.24], [-2.95, 1.71, 31.93], [-1.47, 0.85, 30.83], [-2.95, -0.01, 29.54], [-2.95, 1.7, 28.22], [-1.47, 0.83, 27.13], [-8.9, -5.15, 43.65], [-7.42, -4.29, 41.39], [-8.9, -3.44, 40.26], [-8.9, -5.15, 38.96], [-7.41, -4.29, 37.66], [-8.9, -3.44, 36.54], [-8.9, -5.15, 34.24], [-8.89, -3.44, 31.93], [-7.41, -4.29, 30.83], [-8.89, -5.15, 29.53], [-8.89, -3.44, 28.23], [-10.38, 0.83, 27.13], [-8.9, -0.01, 43.65], [-7.42, 0.85, 41.39], [-5.93, -3.44, 40.26], [-8.9, -0.01, 38.96], [-7.41, 0.85, 37.66], [-5.93, -3.44, 36.54], [-8.9, -0.01, 34.24], [-5.92, -3.44, 31.93], [-7.41, 0.85, 30.83], [-8.89, -0.01, 29.54], [-5.92, -3.44, 28.22], [-7.41, 0.83, 27.13], [-5.93, -0.01, 43.65], [-4.45, 0.85, 41.39], [-5.93, 1.71, 40.26], [-5.93, -0.01, 38.96], [-4.44, 0.85, 37.66], [-5.93, 1.71, 36.54], [-5.93, -0.01, 34.24], [-5.92, 1.71, 31.93], [-4.44, 0.85, 30.83], [-5.92, -0.0, 29.53], [-5.92, 1.71, 28.23], [-4.44, 0.83, 27.13], [-7.41, -2.58, 43.65], [-5.93, -1.72, 41.39], [-7.42, -0.87, 40.26], [-7.42, -2.58, 38.96], [-5.93, -1.72, 37.66], [-7.41, -0.86, 36.54], [-7.41, -2.58, 34.24], [-7.41, -0.86, 31.93], [-5.92, -1.72, 30.83], [-7.41, -2.58, 29.53], [-7.41, -0.87, 28.23], [-5.92, -1.71, 27.14], [-4.44, -2.58, 43.65], [-2.96, -1.72, 41.39], [-4.45, -0.87, 40.26], [-4.45, -2.58, 38.96], [-2.96, -1.72, 37.66], [-4.44, -0.86, 36.54], [-4.44, -2.58, 34.24], [-4.44, -0.86, 31.93], [-2.95, -1.72, 30.83], [-4.44, -2.58, 29.52], [-4.44, -0.86, 28.23], [-2.95, -1.72, 27.13]], "largest_force_eV_per_A": 0.049}, "notes_on_the_results": {"warnings": ["RbMnF₃'s bare levels, and so the dipole, are those of its partly filled plane, and may be far from a real surface's. So may the line-up, where the crystals hardly bond.", "The joined cell has rearranged, moving an atom of F in RbMnF₃ by 1.7 Å, and another search could end elsewhere.", "The crystals have begun to react or mix, and the values include that. These atoms have lost at least half of their shortest bonds to their own crystal, and are bonded to the other: 2 F of RbMnF₃ (from Mn to Ti).", "Alone, the slab of RbMnF₃ has rearranged, moving an atom of F by 2.8 Å. Its bare levels are that slab's, and the work is measured against it."]}, "run_times": ["structure search with the learned potential PET-MAD and D3 (176 atoms): 896 s on 16 vCPUs (AMD EPYC).", "r²SCAN+rVV10 potentials and edges of a bulk crystal in our DFT code (10 atoms): 14 s on 16 vCPUs (Intel Xeon).", "HSE06 band edges of a bulk crystal in our DFT code (10 atoms): 15 s on 16 vCPUs (AMD EPYC).", "r²SCAN+rVV10 relaxation of a slab in our DFT code, 6 runs (80 to 176 atoms): 318 to 4,142 s each on 16 vCPUs (AMD EPYC, Intel Xeon).", "r²SCAN+rVV10 single point of a slab in our DFT code, 2 runs (176 atoms): 1,114 to 1,588 s each on 60 vCPUs (Intel Xeon).", "r²SCAN+rVV10 single point of a slab in our DFT code, 3 runs (80 to 96 atoms): 99 to 249 s each on 16 vCPUs (AMD EPYC)."]}